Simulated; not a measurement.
{"reaction": "NbF5 + CH3CH2OH → Nb(CH3CH2O)F4 + HF", "what": "Protolysis in the gas: the CH3CH2O of CH3CH2OH takes the place of F on Nb, and that leaves with its H.", "about": "One reaction of two uncharged molecules in the gas. The first is a precursor for atomic layer or chemical vapour deposition, a fragment of one or the product of its earlier exchanges, and the other a co-reactant, etchant, by-product or radical that it may meet. Such reactions run where doses overlap, and are only analogues of those on a surface. The reaction was listed by rule, so the same pair may react faster in another way, and its molecules may never have been made. Each is taken as a monomer, though some, such as BH3 and many of Al's, dimerise. Formulas show which atoms are joined, and no multiple bonds.", "method": {"program": "PySCF 2.15.1, in Gaussian basis sets with density fitting. Elements beyond Kr have scalar-relativistic core potentials, and lighter ones no relativity.", "search": "The learned potential OrbMol-v2 searched each molecule's shapes, conformers and spins. It sought the path from random guesses with the bonds half made, and by drawing the free molecules together, and followed each saddle down on both sides. Isomers of one complex are taken to interconvert freely.", "structures": "The lowest few forms of each molecule and the lowest path's saddles were relaxed in ωB97X-D3(BJ), in def2-TZVP with def2-SVP on C and H. So were that path's intermediates, and the reactants' complex and the deepest one where the potential binds them by over 34 kJ/mol, in one whole spin. That functional also gave the harmonic vibrations (by finite differences), the dipoles, the Mayer bond orders and the Hirshfeld charges, whose free atoms are spherical, spin-restricted Hartree–Fock ones.", "energies": "Single points on those structures in def2-TZVPD, with no counterpoise correction. ωB97M-V is the main method, and each molecule has the spin that is lowest in it. Open shells are unrestricted, and so is a singlet saddle, pair's complex or molecule with a partly filled d shell, where ωB97X-D3(BJ) finds that lower. Those states were tested for stability only in that functional, from which the others start. The d⁰ molecules of Cr, Ru and Os were tested too, unless a doubt says otherwise, but are taken as open shells only where all four functionals prefer that by 8 kJ/mol or more, since exact exchange favours it. Other singlet molecules are restricted and untested. r²SCAN has no exact exchange, and usually puts barriers too low. Spin–orbit coupling is left out, but for the levels of free O, OH and halogen atoms, which are from separate first-order PBE0 runs in our DFT code.", "CCSD(T)": "On restricted Hartree–Fock orbitals with a frozen core, in def2-TZVPP, plus MP2's change on going to def2-QZVPP. It isn't extrapolated to a complete basis. Transition metals' outer s and p shells, and the d shells of Ga to Br and In to I, are correlated in these valence bases with no counterpoise correction, which overbinds their saddles and complexes (by up to 26 kJ/mol, or 39%, in a few tests in MP2).", "thermal_terms": "Ideal gases at 1 bar, of rigid rotors with unscaled harmonic vibrations, each in one conformer. The entropy of modes under about 100 cm⁻¹ is damped by Grimme's formula. All the methods share these terms.", "rates": "Transition-state theory from the free reactants over each saddle, with Eckart's tunnelling. That is in series with their meeting, as hard spheres 5 Å across, and with the products' parting, by detailed balance with such a meeting (or for a single product, with its falling apart at kT/h). They're forward rates, in the limit of high pressure, with any complex in a steady state. An error of 10 kJ/mol changes one eightfold at 300 °C. The shared entropies' error can be tenfold too, and isn't in the spread."}, "known_errors": ["Against measurements on small molecules, ωB97M-V missed three of our five marks. Its reaction enthalpies are off by 7 kJ/mol on average (8%) in 27 cases with no transition metal, which passed, and by 20 (24%) in 14 with one, which missed. Its 16 rates of abstraction are off threefold on average, which passed. Its 12 other rates are off twentyfold, and their changes between like cases by 106%, which missed. The worst are its only two of transition metals: Ti(NMe2)4 with NH3 is ten million times too slow, for no known reason, and Fe(CO)4 with H2, which changes spin, 20,000 times too fast. Its 20 activation energies are off by 7 kJ/mol (42%), which missed. In that order CCSD(T), which lacks that Ti case, is off by 6%, 16%, elevenfold, eightfold and 21%. Four more cases have no calculated rate. Nearly all the rates are of silanes and germanes, and none is of Mo, W, Ru, Rh or Ir, nor of an exchange between centres, a silylation, an addition to an oxo or a transfer of O.", "In 47 random cases with a rate, most of them small, a separate search from other random starts gave one over ten times higher in 1 (2%), by 300,000 times, and over ten times lower in 2.", "DFT refines only the potential's lowest saddle for a stage, unless that fails. "], "molecules": {"NbF5": {"spin": "singlet", "reacting_bonds": ["Nb–F 1.87 Å, order 0.93"], "charges_e": ["Nb +1.16"], "dipole_D": 0.01, "symmetry_number": 6}, "CH3CH2OH": {"spin": "singlet", "reacting_bonds": ["H–O 0.96 Å, order 0.98"], "dipole_D": 1.66, "symmetry_number": 1}, "Nb(CH3CH2O)F4": {"spin": "singlet", "reacting_bonds": ["Nb–O 1.82 Å, order 1.11"], "charges_e": ["Nb +1.09"], "dipole_D": 3.99, "symmetry_number": 1}, "HF": {"spin": "singlet", "reacting_bonds": ["H–F 0.93 Å, order 0.97"], "dipole_D": 1.9, "symmetry_number": 1}}, "reaction_enthalpy_at_298_K_kJ_mol": {"ωB97M-V": 0.6, "PW6B95-D3(BJ)": -2.7, "PBE0-D3(BJ)": -1.4, "r²SCAN-D4": 4.4, "CCSD(T)": -9.4, "range": "13.8 kJ/mol, of values near zero", "signs": "differ"}, "of_which_zero_point_kJ_mol": -6.4, "reaction_entropy_at_298_K_J_mol_K": -8.1, "ωB97M-V_reaction_free_energy_at_1_bar_kJ_mol": {"100 °C": 4.3, "200 °C": 6.0, "300 °C": 7.7, "400 °C": 9.4}, "paths": [{"whole_spin": "singlet", "tries": 176, "path": "The lowest found. A lower one may exist.", "stages": [{"saddle_between": "the reactants' complex and the products' complex, by descents on the potential, whose saddle is like this one", "imaginary_mode_cm-1": "449i", "enthalpy_over_the_free_reactants_at_298_K_kJ_mol": {"ωB97M-V": -8.6, "PW6B95-D3(BJ)": -4.7, "PBE0-D3(BJ)": -7.6, "r²SCAN-D4": -16.2, "CCSD(T)": -15.1, "range": "11.5 kJ/mol, 110% of their mean size", "signs": "agree"}, "of_which_zero_point_kJ_mol": -2.9, "entropy_at_298_K_J_mol_K": -166.6, "parting": ["Nb–F 2.22 Å, order 0.40", "H–O 1.30 Å, order 0.34"], "forming": ["Nb–O 2.01 Å, order 0.71", "H–F 1.08 Å, order 0.59"], "charge_on_the_first_reactants_atoms_e": -0.08, "structure_Å": "Nb 0.00 0.00 0.00; F 1.68 0.74 -0.11; F -0.98 1.05 1.14; F -1.91 -1.12 -0.13; F 0.54 -1.12 1.41; F -0.59 0.90 -1.52; C 2.32 -2.51 -1.19; H 2.45 -2.07 -2.19; H 2.92 -3.42 -1.12; H 2.70 -1.80 -0.44; C 0.86 -2.84 -0.94; H 0.70 -3.24 0.07; H 0.49 -3.58 -1.67; O 0.03 -1.67 -1.11; H -1.22 -1.70 -0.73"}], "lowest_complexes_found": [{"what": "the reactants' complex", "enthalpy_over_the_free_reactants_at_298_K_kJ_mol": {"ωB97M-V": -99.0, "PW6B95-D3(BJ)": -93.3, "PBE0-D3(BJ)": -89.8, "r²SCAN-D4": -95.7, "range": "9.2 kJ/mol, 10% of their mean size", "signs": "agree"}, "entropy_at_298_K_J_mol_K": -153.4, "parting": ["Nb–F 1.88 Å, order 0.88", "H–O 0.97 Å, order 0.94"], "forming": ["Nb–O 2.25 Å, order 0.30", "H–F 2.36 Å, order 0.00"], "charge_on_the_first_reactants_atoms_e": -0.24}]}], "rates": {"°C": [100, 200, 300, 400], "log10_rate_constant_cm3_per_molecule_and_s": {"ωB97M-V": [-14.0, -14.1, -14.2, -14.2], "PW6B95-D3(BJ)": [-14.5, -14.5, -14.5, -14.5], "PBE0-D3(BJ)": [-14.1, -14.2, -14.2, -14.3], "r²SCAN-D4": [-12.9, -13.3, -13.5, -13.6], "CCSD(T)": [-13.1, -13.4, -13.6, -13.7], "range": [1.6, 1.2, 1.0, 0.9]}, "ωB97M-V_log10_chance_per_collision": [-4.5, -4.7, -4.8, -4.9], "ωB97M-V_limited_at_300_°C_by": "a saddle", "ωB97M-V_tunnelling_factor_at_the_highest_saddle": [1.0, 1.0, 1.0, 1.0]}, "doubts": ["Some of these results are doubtful; see the notes after them."], "notes_on_the_results": {"doubts": ["Its highest saddle lies below the free reactants in electronic energy, where transition-state theory overstates the rate. No barrier was sought on the way into the complex before it."]}, "run_times": ["search over shapes, conformers and spins, with the learned potential OrbMol-v2, 4 runs (2 to 13 atoms): 12 to 69 s each on 4 vCPUs (AMD EPYC, Intel Xeon).", "ωB97X-D3(BJ) relaxations and vibrations, and single points in four functionals, in PySCF, 2 runs (6 to 13 atoms): 133 to 1,323 s each on 8 vCPUs (AMD EPYC).", "ωB97X-D3(BJ) relaxations and vibrations, and single points in four functionals, in PySCF, 2 runs (2 to 9 atoms): 10 to 112 s each on 4 vCPUs (AMD EPYC, Intel Xeon).", "search for a reaction's path, with the learned potential OrbMol-v2, 2 runs (15 atoms): 198 to 437 s each on 16 vCPUs (AMD EPYC, Intel Xeon).", "ωB97X-D3(BJ) saddle search and vibrations, and single points in four functionals, in PySCF (15 atoms): 1,252 s on 8 vCPUs (AMD EPYC).", "ωB97X-D3(BJ) relaxation of a complex, its vibrations, and single points in four functionals, in PySCF (15 atoms): 929 s on 8 vCPUs (AMD EPYC).", "CCSD(T) in a triple-zeta basis, and MP2 in that and a quadruple-zeta one, in PySCF (15 atoms): 3,554 s on 32 vCPUs (AMD EPYC).", "CCSD(T) in a triple-zeta basis, and MP2 in that and a quadruple-zeta one, in PySCF (6 atoms): 463 s on 8 vCPUs (AMD EPYC).", "CCSD(T) in a triple-zeta basis, and MP2 in that and a quadruple-zeta one, in PySCF, 2 runs (2 to 9 atoms): 4 to 73 s each on 4 vCPUs (AMD EPYC, Intel Xeon).", "CCSD(T) in a triple-zeta basis, and MP2 in that and a quadruple-zeta one, in PySCF (13 atoms): 3,937 s on 16 vCPUs (Intel Xeon)."]}